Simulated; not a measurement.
{"material": "Fm-3m Co₂MnSi(110) on Pm-3m Ca₃PN(110)", "family": "metals on semiconductors and insulators", "design": {"substrate": "Ca3PN", "film": "Co2MnSi", "fit": 1}, "method": "One abrupt interface between two stoichiometric slabs in vacuum, at 0 K, with the film strained to the substrate. Indices are on the axes of each space group's standard setting. Each crystal was relaxed beforehand in r²SCAN+rVV10 in VASP. The learned potential PET-MAD ranked its faces and endings, and with D3 chose the arrangement, and but for magnetic metals and some other magnets set the film's thinning and inner displacements and each slab's far face, which DFT holds as they are. r²SCAN+rVV10 in our DFT code (PAW, 480 eV, dipole correction) relaxed up to 6 Å on each side of the interface, and the same atoms of each slab alone, for up to three pairs of endings. The values are those of the pair with the highest work of separation less the cost of its two cuts, which is the potential's less what the bare slabs gain in DFT. Band edges are those of the unstrained bulk crystals in HSE06, plus any spin–orbit shift from r²SCAN in VASP, lined up by the atoms' potentials in each slab's middle, and followed to the interface along any field there.", "check_against_measurements": {"summary": "The barriers were compared with published measurements on 249 pairs, whatever face was measured and with a pair's two barriers related by its measured gap, and were 0.45 eV off for electrons and 0.53 for holes (root mean square), with the largest misses on wide gaps. Their differences between two substrates under one metal beat predicting none, though for electrons only narrowly without the gaps of over 5 eV, but those between two metals on one substrate didn't: they were 0.44 eV off against 0.38, though 70% of those measured at 0.2 eV or more had the right sign. The works were compared with those of 62 pairs, mostly from liquid drops on ceramics or glass and then raised by 28% (the median by which the solid metals' calculated surface energies exceed their liquids' measured surface tensions), and were 0.76 J/m² too high on average, most of all on nitrides, SiC and diamond, and their differences were worse than predicting none (1.04 against 0.54 J/m²). The dipole is unchecked. Where two metals' barriers were calculated to differ by 0.65 eV or more, the measured difference was typically a third of that, so a ranking of metals is the calculation's, and may not hold in real contacts. The 25 electron barriers that were calculated at 0.6 eV or less, with 1.5 eV or more for holes, were 0.5 eV too low on average. About a fifth of the library was added after this comparison: most of its magnets, ordered alloys and semimetals, every crystal of over 24 atoms, and those with Pr, Nd or a noble gas. Eleven electron barriers with those metals, seven of them Cr's, were then 0.77 eV off, or 0.43 without Cr on BN, which was 2.2 eV too low. Three more were stopped unfinished.", "properties": {"electron barrier": {"bar": "missed, with an error in a change of substrate of 0.63 eV, against a bar of 0.40 and 1.31 for predicting no change", "least_change_taken_as_resolved": "0.65 eV"}, "hole barrier": {"bar": "missed, with an error in a change of substrate of 0.80 eV, against a bar of 0.40 and 1.71 for predicting no change", "least_change_taken_as_resolved": "0.8 eV"}}, "failed": {"a barrier's change between two metals on one substrate": "an error of 0.44 eV, against a bar of 0.40 and 0.38 for predicting no change", "work of separation": "an error in a change of 1.04 J/m², against a bar of 0.45 and 0.54 for predicting no change"}}, "known_limit": "Against measurements of liquid metals on crystals with a gap, this method's works of separation did worse than predicting no change. They are those of ideal, clean faces, and can be many times the measured ones, above all on diamond, SiC and nitrides.", "warnings": ["Nothing tests how far the two crystals would react in time, or whether this interface could be grown. Other faces, endings or oxygen contents can give very different values."], "caution": "Some of these results are doubtful; see the notes after them.", "substrate": {"formula": "Ca3PN", "space_group": "Pm-3m", "lattice_lengths_A": [4.697, 4.697, 4.697], "face": "(110)", "cells_in_the_ending": 1, "outer_planes_before_relaxing": "Ca, CaPN at 1.7 Å (the cut goes through a plane of Ca₂, and leaves it partly filled, with Ca)", "on_the_relaxed_bare_face": "each element's outermost atom lies at a depth of 0.0 Å for Ca, 1.0 Å for N and 1.3 Å for P", "hse06_gap_eV": 1.62, "r2scan_rvv10_gap_without_spin_orbit_coupling_eV": 1.11, "spin_orbit_coupling_included": false, "bare_ionisation_energy_eV": 2.18, "bare_electron_affinity_eV": 0.57}, "film": {"formula": "Co2MnSi", "space_group": "Fm-3m", "lattice_lengths_A": [5.573, 5.573, 5.573], "face": "(110)", "cells_in_the_ending": 1, "outer_planes_before_relaxing": "Co₂MnSi, Co₂MnSi at 2.0 Å", "on_the_relaxed_bare_face": "each element's outermost atom lies at a depth of 0.0 Å for Mn, 0.2 Å for Co and 0.2 Å for Si", "note": "The lattice lengths are the unstrained crystal's, and the bare levels the strained film's.", "bare_work_function_eV": 4.77}, "fit": "3 cells of Co₂MnSi(110) on 2 of Ca₃PN(110), with [1-1-2] along [1-10], in 62.4 Å² and 142 atoms; the film is strained by −2.7% and −2.7% in the plane and +2.9% along its normal", "values": {"electron_barrier_eV": 1.52, "hole_barrier_eV": 0.09, "work_of_separation_J_per_m2": 1.39, "shortest_distance_across_A": 1.69, "interface_dipole_eV": 2.68}, "standard_errors": {"electron_barrier_eV": 0.2, "hole_barrier_eV": 0.2, "interface_dipole_eV": 0.2}, "definitions": {"electron_barrier_eV": "The substrate's conduction edge less the Fermi level.", "hole_barrier_eV": "The Fermi level less the substrate's valence edge.", "work_of_separation_J_per_m2": "The energy to part the interface into two relaxed slabs, with the film still strained.", "shortest_distance_across_A": "The shortest distance between an atom of the substrate and one of the film.", "interface_dipole_eV": "How far joining raises the film's levels against the substrate's, from where a common vacuum level puts them.", "standard_errors": "Rough allowances for tied endings, a field in a slab, charge in r²SCAN's bands or a semimetal's gap on the k-mesh. They aren't statistical, and leave out the method's own error."}, "search": ["the learned potential PET-MAD, with D3's dispersion, relaxed 32 placings, and has a work of separation of 1.33 J/m² for this one", "Ca₃PN ends, before relaxing and in one cell of its face, in Ca, CaPN at 1.7 Å (the cut goes through a plane of Ca₂, and leaves it partly filled, with Ca)", "Co₂MnSi ends, before relaxing and in one cell of its face, in Co₂MnSi, Co₂MnSi at 2.0 Å", "the potential has no spin, and was given Ni in place of Co", "in the search, ferromagnetic Co₂MnSi kept its bulk's structure throughout"], "other_endings": [], "bonding": "shortest distance across 1.69 Å (Mn–N, the film's atom first); contacts within 1.17 times their covalent radii and 0.7 Å of both atoms' shortest: Mn–N 1.6 per nm² at 1.69 Å, Co–Ca 8.0 per nm² at 2.74–3.09 Å, Mn–Ca 4.8 per nm² at 3.11–3.51 Å, Si–Ca 3.2 per nm² at 3.13–3.24 Å", "structure": {"cell_A": [[0.0, 6.643, 0.0], [-9.395, 0.0, 0.0], [0.0, 0.0, 48.0]], "symbols": "Ca Ca P N Ca Ca Ca P N Ca Ca Ca P N Ca Ca Ca P N Ca Ca Ca P N Ca Ca Ca P N Ca Ca Ca P N Ca Ca Ca P N Ca Ca Ca P N Ca Ca Ca P N Ca Ca Ca P N Ca Ca Ca P N Ca Ca Ca P N Ca Ca Ca P N Ca Co Co Mn Si Co Co Mn Si Co Co Mn Si Co Co Mn Si Co Co Mn Si Co Co Mn Si Co Co Mn Si Co Co Mn Si Co Co Mn Si Co Co Mn Si Co Co Mn Si Co Co Mn Si Co Co Mn Si Co Co Mn Si Co Co Mn Si Co Co Mn Si Co Co Mn Si Co Co Mn Si", "substrate_atoms": 70, "positions_from_the_learned_potential_A": [[-2.35, 5.43, 6.54], [-4.7, 3.08, 7.57], [-4.7, 6.52, 7.89], [-2.35, 3.47, 7.6], [-2.35, 1.42, 9.06], [-2.35, 4.7, 9.57], [-4.7, 0.04, 10.97], [-4.7, 3.27, 11.03], [-2.35, 6.62, 10.96], [-2.35, 4.98, 12.61], [-2.35, 1.66, 12.61], [-4.7, 3.32, 14.27], [-4.7, 0.0, 14.27], [-2.35, 3.32, 14.27], [-2.35, 1.66, 15.93], [-2.35, 4.98, 15.93], [-4.7, 0.0, 17.59], [-4.7, 3.32, 17.59], [-2.35, 0.0, 17.59], [-2.35, 4.98, 19.25], [-2.35, 1.66, 19.25], [-4.7, 3.32, 20.91], [-4.7, 0.0, 20.91], [-2.35, 3.32, 20.91], [-2.35, 1.66, 22.58], [-2.35, 4.98, 22.58], [-4.7, 0.06, 24.27], [-4.71, 3.31, 23.97], [-2.35, 6.62, 24.22], [-2.37, 4.64, 25.7], [-2.33, 1.44, 26.18], [-4.69, 2.81, 28.27], [-4.7, 6.54, 27.25], [-2.35, 3.35, 27.61], [-2.33, 5.44, 28.68], [-7.05, 5.43, 6.54], [-0.0, 3.08, 7.57], [-0.01, 6.52, 7.89], [-7.05, 3.47, 7.6], [-7.05, 1.42, 9.06], [-7.05, 4.7, 9.57], [-0.0, 0.04, 10.97], [-0.01, 3.27, 11.03], [-7.05, 6.62, 10.96], [-7.05, 4.98, 12.61], [-7.05, 1.66, 12.61], [0.0, 3.32, 14.27], [0.0, 0.0, 14.27], [-7.05, 3.32, 14.27], [-7.05, 1.66, 15.93], [-7.05, 4.98, 15.93], [0.0, 0.0, 17.59], [0.0, 3.32, 17.59], [-7.05, 0.0, 17.59], [-7.05, 4.98, 19.25], [-7.05, 1.66, 19.25], [0.0, 3.32, 20.91], [0.0, 0.0, 20.91], [-7.05, 3.32, 20.91], [-7.05, 1.66, 22.58], [-7.05, 4.98, 22.58], [-9.39, 0.02, 24.28], [-0.0, 3.31, 23.97], [-7.04, 6.62, 24.23], [-7.02, 4.66, 25.73], [-7.05, 1.44, 26.18], [-0.0, 2.85, 28.25], [-9.39, 6.55, 27.23], [-7.05, 3.36, 27.66], [-7.08, 5.47, 28.71], [-7.89, 1.41, 41.46], [-0.06, 5.84, 41.46], [-0.84, 1.41, 41.46], [-2.4, 5.84, 41.46], [-1.62, 0.31, 39.43], [-0.06, 2.52, 39.43], [-0.84, 4.74, 39.43], [-8.67, 0.31, 39.43], [-7.89, 1.41, 37.4], [-0.06, 5.84, 37.4], [-0.84, 1.41, 37.4], [-2.4, 5.84, 37.4], [-1.62, 0.31, 35.38], [-0.06, 2.52, 35.38], [-0.84, 4.74, 35.38], [-8.67, 0.31, 35.38], [-7.89, 1.41, 33.35], [-0.06, 5.84, 33.35], [-0.84, 1.41, 33.35], [-2.4, 5.84, 33.35], [-1.62, 0.31, 31.32], [-0.06, 2.52, 31.32], [-0.84, 4.74, 31.32], [-8.67, 0.31, 31.32], [-1.62, 3.63, 41.46], [-3.19, 1.41, 41.46], [-3.97, 3.63, 41.46], [-5.54, 1.41, 41.46], [-4.75, 2.52, 39.43], [-3.19, 4.74, 39.43], [-3.97, 0.31, 39.43], [-2.4, 2.52, 39.43], [-1.62, 3.63, 37.4], [-3.19, 1.41, 37.4], [-3.97, 3.63, 37.4], [-5.54, 1.41, 37.4], [-4.75, 2.52, 35.38], [-3.19, 4.74, 35.38], [-3.97, 0.31, 35.38], [-2.4, 2.52, 35.38], [-1.62, 3.63, 33.35], [-3.19, 1.41, 33.35], [-3.97, 3.63, 33.35], [-5.54, 1.41, 33.35], [-4.75, 2.52, 31.32], [-3.19, 4.74, 31.32], [-3.97, 0.31, 31.32], [-2.4, 2.52, 31.32], [-4.75, 5.84, 41.46], [-6.32, 3.63, 41.46], [-7.1, 5.84, 41.46], [-8.67, 3.63, 41.46], [-7.89, 4.74, 39.43], [-6.32, 0.31, 39.43], [-7.1, 2.52, 39.43], [-5.54, 4.74, 39.43], [-4.75, 5.84, 37.4], [-6.32, 3.63, 37.4], [-7.1, 5.84, 37.4], [-8.67, 3.63, 37.4], [-7.89, 4.74, 35.38], [-6.32, 0.31, 35.38], [-7.1, 2.52, 35.38], [-5.54, 4.74, 35.38], [-4.75, 5.84, 33.35], [-6.32, 3.63, 33.35], [-7.1, 5.84, 33.35], [-8.67, 3.63, 33.35], [-7.89, 4.74, 31.32], [-6.32, 0.31, 31.32], [-7.1, 2.52, 31.32], [-5.54, 4.74, 31.32]], "relaxed_positions_A": [[-2.35, 5.43, 6.54], [-4.7, 3.08, 7.57], [-4.7, 6.52, 7.89], [-2.35, 3.47, 7.6], [-2.35, 1.42, 9.06], [-2.35, 4.7, 9.57], [-4.7, 0.04, 10.97], [-4.7, 3.27, 11.03], [-2.35, 6.62, 10.96], [-2.35, 4.98, 12.61], [-2.35, 1.66, 12.61], [-4.7, 3.32, 14.27], [-4.7, 0.0, 14.27], [-2.35, 3.32, 14.27], [-2.35, 1.66, 15.93], [-2.35, 4.98, 15.93], [-4.7, 0.0, 17.59], [-4.7, 3.32, 17.59], [-2.35, 0.0, 17.59], [-2.35, 4.98, 19.25], [-2.35, 1.66, 19.25], [-4.7, 3.32, 20.91], [-4.7, 0.0, 20.91], [-2.35, 3.32, 20.91], [-2.35, 1.66, 22.58], [-2.35, 4.98, 22.58], [-4.67, -0.01, 24.26], [-4.76, 3.32, 24.14], [-2.34, 6.63, 24.24], [-2.22, 4.71, 25.73], [-2.37, 1.53, 26.08], [-4.49, 2.88, 28.31], [-4.78, 6.68, 27.24], [-2.35, 3.44, 27.65], [-2.44, 5.58, 28.68], [-7.05, 5.43, 6.54], [-0.0, 3.08, 7.57], [-0.01, 6.52, 7.89], [-7.05, 3.47, 7.6], [-7.05, 1.42, 9.06], [-7.05, 4.7, 9.57], [-0.0, 0.04, 10.97], [-0.01, 3.27, 11.03], [-7.05, 6.62, 10.96], [-7.05, 4.98, 12.61], [-7.05, 1.66, 12.61], [0.0, 3.32, 14.27], [0.0, 0.0, 14.27], [-7.05, 3.32, 14.27], [-7.05, 1.66, 15.93], [-7.05, 4.98, 15.93], [0.0, 0.0, 17.59], [0.0, 3.32, 17.59], [-7.05, 0.0, 17.59], [-7.05, 4.98, 19.25], [-7.05, 1.66, 19.25], [0.0, 3.32, 20.91], [0.0, 0.0, 20.91], [-7.05, 3.32, 20.91], [-7.05, 1.66, 22.58], [-7.05, 4.98, 22.58], [-9.41, 0.07, 24.21], [0.07, 3.3, 24.13], [-7.05, 6.62, 24.29], [-7.08, 4.9, 25.81], [-7.05, 1.54, 25.98], [-0.25, 2.83, 28.42], [-9.37, 6.63, 27.22], [-7.02, 3.43, 28.65], [-7.09, 6.03, 28.87], [-7.71, 2.05, 41.36], [0.12, 6.48, 41.36], [-0.66, 2.05, 41.36], [-2.23, 6.48, 41.36], [-1.45, 0.94, 39.33], [0.12, 3.15, 39.33], [-0.66, 5.37, 39.33], [-8.49, 0.94, 39.33], [-7.71, 2.05, 37.3], [0.12, 6.48, 37.3], [-0.66, 2.05, 37.3], [-2.23, 6.48, 37.3], [-1.44, 0.95, 35.3], [0.1, 3.15, 35.31], [-0.67, 5.37, 35.31], [-8.49, 0.95, 35.29], [-7.69, 2.07, 33.31], [0.1, 6.45, 33.31], [-0.66, 2.05, 33.32], [-2.23, 6.49, 33.26], [-1.36, 1.04, 31.32], [0.19, 3.11, 31.33], [-0.68, 5.36, 31.24], [-8.45, 0.9, 31.38], [-1.45, 4.26, 41.36], [-3.01, 2.05, 41.36], [-3.79, 4.26, 41.36], [-5.36, 2.05, 41.36], [-4.58, 3.15, 39.33], [-3.01, 5.37, 39.33], [-3.79, 0.94, 39.33], [-2.23, 3.15, 39.33], [-1.45, 4.26, 37.3], [-3.01, 2.05, 37.3], [-3.79, 4.26, 37.3], [-5.36, 2.05, 37.3], [-4.58, 3.16, 35.32], [-3.03, 5.37, 35.3], [-3.79, 0.95, 35.31], [-2.24, 3.16, 35.29], [-1.45, 4.28, 33.31], [-3.03, 2.04, 33.28], [-3.82, 4.25, 33.35], [-5.37, 2.07, 33.29], [-4.63, 3.24, 31.32], [-3.12, 5.28, 31.4], [-3.77, 0.96, 31.16], [-2.23, 3.18, 31.29], [-4.58, 6.48, 41.36], [-6.14, 4.26, 41.36], [-6.93, 6.48, 41.36], [-8.49, 4.26, 41.36], [-7.71, 5.37, 39.33], [-6.14, 0.94, 39.33], [-6.93, 3.15, 39.33], [-5.36, 5.37, 39.33], [-4.58, 6.48, 37.3], [-6.14, 4.26, 37.3], [-6.93, 6.48, 37.3], [-8.49, 4.26, 37.3], [-7.71, 5.38, 35.31], [-6.15, 0.94, 35.3], [-6.94, 3.16, 35.32], [-5.37, 5.38, 35.29], [-4.56, 6.52, 33.31], [-6.18, 4.24, 33.33], [-6.92, 6.49, 33.31], [-8.51, 4.24, 33.34], [-7.68, 5.24, 31.43], [-6.19, 1.04, 31.33], [-6.98, 3.18, 30.32], [-5.4, 5.41, 31.43]], "largest_force_eV_per_A": 0.192}, "notes_on_the_results": {"warnings": ["Alone, the slab of Ca₃PN has states deep in its gap, as a face that isn't fully reconstructed does. Its bare levels, the dipole and the work may therefore be far from a real surface's, and so may the line-up where the crystals hardly bond.", "The Fermi level has reached r²SCAN's own valence band, whose carriers hold it back, so the barriers are less sure. The edges are read just behind the relaxed atoms.", "Relaxation hadn't settled in the joined cell (0.19 eV/Å)."]}, "run_times": ["structure search with the learned potential PET-MAD and D3 (142 atoms): 229 s on 16 vCPUs (AMD EPYC).", "r²SCAN+rVV10 potentials and edges of a bulk crystal in our DFT code (5 atoms): 4 s on 16 vCPUs (AMD EPYC).", "HSE06 band edges of a bulk crystal in our DFT code (5 atoms): 7 s on 16 vCPUs (AMD EPYC).", "r²SCAN+rVV10 relaxation of a slab in our DFT code, 5 runs (70 to 142 atoms): 68 to 3,926 s each on 16 vCPUs (AMD EPYC, Intel Xeon).", "r²SCAN+rVV10 single point of a slab in our DFT code (142 atoms): 773 s on 60 vCPUs (Intel Xeon).", "r²SCAN+rVV10 single point of a slab in our DFT code, 2 runs (70 to 72 atoms): 84 to 209 s each on 16 vCPUs (AMD EPYC)."]}